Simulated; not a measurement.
{"series": "On δ-ZnCl₂(100), one Zn atom takes one NMe₃ after another", "what_changes": "their number", "about": "These values are gathered from the members' own records, and the series may have further members that aren't given here. A pair of members is compared in the methods that have both. The methods disagree on it if two put it in opposite orders, each by more than any stated margin, and it's otherwise too close to tell if one is within that margin. Signs are counted likewise. A percentage is null where the mean size is within the margin. Agreement between methods doesn't show that they're right.", "quantities": [{"quantity": "the energy to take up the last ligand, in eV", "methods_and_checks": ["A model of a step in thermal atomic layer etching. Materials and reagents are varied systematically, so this pair needn't be a known or workable etch. Each value is the energy of its equation's right side less the left, so a large positive one is a very unfavourable step. What isn't in square brackets is a gas. Each gas is the one written molecule, though some would condense or form dimers, as those of Al and Ga do strongly. Plane-wave PAW DFT, with no zero-point terms. Learned potentials proposed the structures, r²SCAN+rVV10 converged them, and any other method is a single point on those. RPBE has no dispersion term, so can put a state that dispersion binds, as it does a large adsorbed molecule, far too high. This sort of step hasn't been checked against measurements on surfaces. With two or more ligands on the atom, one search alone can miss a far lower form. "], "members": [{"member": "1", "note": "[surface] + NMe₃ → [Zn with 1 NMe₃]. NMe₃ is trimethylamine.", "r²SCAN+rVV10": -0.93, "HSE06-D3(BJ)": -0.86, "rev-vdW-DF2": -0.82, "RPBE": 0.0, "ωB97M-V": -0.98}, {"member": "2", "note": "[Zn with 1 NMe₃] + NMe₃ → [Zn with 2 NMe₃]. With 2 NMe₃, 1 of the surface's own Cl has gone to a new site, and that state's energy includes this, on which the methods can differ much. NMe₃ is trimethylamine. By a learned potential, the surface with 2 NMe₃ on its Zn atom is metastable by about 0.3 eV.", "r²SCAN+rVV10": -0.43, "HSE06-D3(BJ)": -0.32, "rev-vdW-DF2": -0.34, "RPBE": 0.69, "ωB97M-V": -0.56}], "agreement": {"margin": 0.03, "all methods but RPBE": {"on_each_member's_sign": {"agree": 2, "disagree": 0}, "on_each_pair's_order": {"agree": 1, "disagree": 0}}, "all methods": {"on_each_member's_sign": {"agree": 0, "disagree": 1, "too_close_to_tell": 1}, "on_each_pair's_order": {"agree": 1, "disagree": 0}}, "HSE06-D3(BJ) against r²SCAN+rVV10": {"on_each_member's_sign": {"agree": 2, "disagree": 0}, "on_each_pair's_order": {"agree": 1, "disagree": 0}, "mean_difference": 0.09, "mean_absolute_difference_as_percent_of_the_mean_size": 13.2, "mean_absolute_difference_in_changes_between_members_as_percent_of_their_mean_size": 8.0}, "rev-vdW-DF2 against r²SCAN+rVV10": {"on_each_member's_sign": {"agree": 2, "disagree": 0}, "on_each_pair's_order": {"agree": 1, "disagree": 0}, "mean_difference": 0.1, "mean_absolute_difference_as_percent_of_the_mean_size": 14.7, "mean_absolute_difference_in_changes_between_members_as_percent_of_their_mean_size": 4.0}, "ωB97M-V against r²SCAN+rVV10": {"on_each_member's_sign": {"agree": 2, "disagree": 0}, "on_each_pair's_order": {"agree": 1, "disagree": 0}, "mean_difference": -0.09, "mean_absolute_difference_as_percent_of_the_mean_size": 13.2, "mean_absolute_difference_in_changes_between_members_as_percent_of_their_mean_size": 16.0}, "RPBE against r²SCAN+rVV10": {"on_each_member's_sign": {"agree": 0, "disagree": 1, "too_close_to_tell": 1}, "on_each_pair's_order": {"agree": 1, "disagree": 0}, "mean_difference": 1.02, "mean_absolute_difference_as_percent_of_the_mean_size": 150.7, "mean_absolute_difference_in_changes_between_members_as_percent_of_their_mean_size": 38.0}}}, {"quantity": "the energy for the atom to leave with its ligands, in eV", "methods_and_checks": ["A model of a step in thermal atomic layer etching. Materials and reagents are varied systematically, so this pair needn't be a known or workable etch. Each value is the energy of its equation's right side less the left, so a large positive one is a very unfavourable step. What isn't in square brackets is a gas. Each gas is the one written molecule, though some would condense or form dimers, as those of Al and Ga do strongly. Plane-wave PAW DFT, with no zero-point terms. Learned potentials proposed the structures, r²SCAN+rVV10 converged them, and any other method is a single point on those. RPBE has no dispersion term, so can put a state that dispersion binds, as it does a large adsorbed molecule, far too high. This sort of step hasn't been checked against measurements on surfaces. With two or more ligands on the atom, one search alone can miss a far lower form. "], "members": [{"member": "1", "note": "[Zn with 1 NMe₃] → [vacancy] + ZnCl₂(NMe₃). In r²SCAN+rVV10 the vacancy can heal by 0.8 eV.", "r²SCAN+rVV10": 2.34, "HSE06-D3(BJ)": 2.41, "rev-vdW-DF2": 2.06, "RPBE": 0.59, "ωB97M-V": 2.38}, {"member": "2", "note": "[Zn with 2 NMe₃] → [vacancy] + ZnCl₂(NMe₃)₂. With 2 NMe₃, 1 of the surface's own Cl has gone to a new site, and that state's energy includes this, on which the methods can differ much. By a learned potential, the surface with 2 NMe₃ on its Zn atom is metastable by about 0.3 eV. In r²SCAN+rVV10 the vacancy can heal by 0.8 eV.", "r²SCAN+rVV10": 1.7, "HSE06-D3(BJ)": 1.74, "rev-vdW-DF2": 1.48, "RPBE": -0.45, "ωB97M-V": 1.87}], "agreement": {"margin": 0.03, "all methods but RPBE": {"on_each_member's_sign": {"agree": 2, "disagree": 0}, "on_each_pair's_order": {"agree": 1, "disagree": 0}}, "all methods": {"on_each_member's_sign": {"agree": 1, "disagree": 1}, "on_each_pair's_order": {"agree": 1, "disagree": 0}}, "HSE06-D3(BJ) against r²SCAN+rVV10": {"on_each_member's_sign": {"agree": 2, "disagree": 0}, "on_each_pair's_order": {"agree": 1, "disagree": 0}, "mean_difference": 0.055, "mean_absolute_difference_as_percent_of_the_mean_size": 2.7, "mean_absolute_difference_in_changes_between_members_as_percent_of_their_mean_size": 4.7}, "rev-vdW-DF2 against r²SCAN+rVV10": {"on_each_member's_sign": {"agree": 2, "disagree": 0}, "on_each_pair's_order": {"agree": 1, "disagree": 0}, "mean_difference": -0.25, "mean_absolute_difference_as_percent_of_the_mean_size": 12.4, "mean_absolute_difference_in_changes_between_members_as_percent_of_their_mean_size": 9.4}, "ωB97M-V against r²SCAN+rVV10": {"on_each_member's_sign": {"agree": 2, "disagree": 0}, "on_each_pair's_order": {"agree": 1, "disagree": 0}, "mean_difference": 0.105, "mean_absolute_difference_as_percent_of_the_mean_size": 5.2, "mean_absolute_difference_in_changes_between_members_as_percent_of_their_mean_size": 20.3}, "RPBE against r²SCAN+rVV10": {"on_each_member's_sign": {"agree": 1, "disagree": 1}, "on_each_pair's_order": {"agree": 1, "disagree": 0}, "mean_difference": -1.95, "mean_absolute_difference_as_percent_of_the_mean_size": 96.5, "mean_absolute_difference_in_changes_between_members_as_percent_of_their_mean_size": 62.5}}}, {"quantity": "the energy of the whole removal from this site, in eV", "methods_and_checks": ["A model of a step in thermal atomic layer etching. Materials and reagents are varied systematically, so this pair needn't be a known or workable etch. Each value is the energy of its equation's right side less the left, so a large positive one is a very unfavourable step. What isn't in square brackets is a gas. Each gas is the one written molecule, though some would condense or form dimers, as those of Al and Ga do strongly. Plane-wave PAW DFT, with no zero-point terms. Learned potentials proposed the structures, r²SCAN+rVV10 converged them, and any other method is a single point on those. RPBE has no dispersion term, so can put a state that dispersion binds, as it does a large adsorbed molecule, far too high. This sort of step hasn't been checked against measurements on surfaces. With two or more ligands on the atom, one search alone can miss a far lower form. "], "members": [{"member": "1", "note": "[surface] + NMe₃ → [vacancy] + ZnCl₂(NMe₃). In r²SCAN+rVV10 the vacancy can heal by 0.8 eV.", "r²SCAN+rVV10": 1.42, "HSE06-D3(BJ)": 1.54, "rev-vdW-DF2": 1.25, "RPBE": 0.59, "ωB97M-V": 1.4}, {"member": "2", "note": "[surface] + 2 NMe₃ → [vacancy] + ZnCl₂(NMe₃)₂. In r²SCAN+rVV10 the vacancy can heal by 0.8 eV.", "r²SCAN+rVV10": 0.35, "HSE06-D3(BJ)": 0.56, "rev-vdW-DF2": 0.33, "RPBE": 0.24, "ωB97M-V": 0.33}], "agreement": {"margin": 0.03, "all methods but RPBE": {"on_each_member's_sign": {"agree": 2, "disagree": 0}, "on_each_pair's_order": {"agree": 1, "disagree": 0}}, "all methods": {"on_each_member's_sign": {"agree": 2, "disagree": 0}, "on_each_pair's_order": {"agree": 1, "disagree": 0}}, "HSE06-D3(BJ) against r²SCAN+rVV10": {"on_each_member's_sign": {"agree": 2, "disagree": 0}, "on_each_pair's_order": {"agree": 1, "disagree": 0}, "mean_difference": 0.165, "mean_absolute_difference_as_percent_of_the_mean_size": 18.6, "mean_absolute_difference_in_changes_between_members_as_percent_of_their_mean_size": 8.4}, "rev-vdW-DF2 against r²SCAN+rVV10": {"on_each_member's_sign": {"agree": 2, "disagree": 0}, "on_each_pair's_order": {"agree": 1, "disagree": 0}, "mean_difference": -0.095, "mean_absolute_difference_as_percent_of_the_mean_size": 10.7, "mean_absolute_difference_in_changes_between_members_as_percent_of_their_mean_size": 14.0}, "ωB97M-V against r²SCAN+rVV10": {"on_each_member's_sign": {"agree": 2, "disagree": 0}, "on_each_pair's_order": {"agree": 1, "disagree": 0}, "mean_difference": -0.02, "mean_absolute_difference_as_percent_of_the_mean_size": 2.3, "mean_absolute_difference_in_changes_between_members_as_percent_of_their_mean_size": 0.0}, "RPBE against r²SCAN+rVV10": {"on_each_member's_sign": {"agree": 2, "disagree": 0}, "on_each_pair's_order": {"agree": 1, "disagree": 0}, "mean_difference": -0.47, "mean_absolute_difference_as_percent_of_the_mean_size": 53.1, "mean_absolute_difference_in_changes_between_members_as_percent_of_their_mean_size": 67.3}}}, {"quantity": "the energy of the whole removal from the bulk crystal, in eV", "methods_and_checks": ["A model of a step in thermal atomic layer etching. Materials and reagents are varied systematically, so this pair needn't be a known or workable etch. Each value is the energy of its equation's right side less the left, so a large positive one is a very unfavourable step. What isn't in square brackets is a gas. Each gas is the one written molecule, though some would condense or form dimers, as those of Al and Ga do strongly. Plane-wave PAW DFT, with no zero-point terms. Learned potentials proposed the structures, r²SCAN+rVV10 converged them, and any other method is a single point on those. RPBE has no dispersion term, so can put a state that dispersion binds, as it does a large adsorbed molecule, far too high. This sort of step hasn't been checked against measurements on surfaces. With two or more ligands on the atom, one search alone can miss a far lower form. "], "members": [{"member": "1", "note": "[Zn's share of the crystal] + NMe₃ → ZnCl₂(NMe₃).", "r²SCAN+rVV10": 0.45, "HSE06-D3(BJ)": 0.54, "rev-vdW-DF2": 0.33, "RPBE": -0.14, "ωB97M-V": 0.45}, {"member": "2", "note": "[Zn's share of the crystal] + 2 NMe₃ → ZnCl₂(NMe₃)₂.", "r²SCAN+rVV10": -0.62, "HSE06-D3(BJ)": -0.44, "rev-vdW-DF2": -0.59, "RPBE": -0.49, "ωB97M-V": -0.62}], "agreement": {"margin": 0.03, "all methods but RPBE": {"on_each_member's_sign": {"agree": 2, "disagree": 0}, "on_each_pair's_order": {"agree": 1, "disagree": 0}}, "all methods": {"on_each_member's_sign": {"agree": 1, "disagree": 1}, "on_each_pair's_order": {"agree": 1, "disagree": 0}}, "HSE06-D3(BJ) against r²SCAN+rVV10": {"on_each_member's_sign": {"agree": 2, "disagree": 0}, "on_each_pair's_order": {"agree": 1, "disagree": 0}, "mean_difference": 0.135, "mean_absolute_difference_as_percent_of_the_mean_size": 25.2, "mean_absolute_difference_in_changes_between_members_as_percent_of_their_mean_size": 8.4}, "rev-vdW-DF2 against r²SCAN+rVV10": {"on_each_member's_sign": {"agree": 2, "disagree": 0}, "on_each_pair's_order": {"agree": 1, "disagree": 0}, "mean_difference": -0.045, "mean_absolute_difference_as_percent_of_the_mean_size": 14.0, "mean_absolute_difference_in_changes_between_members_as_percent_of_their_mean_size": 14.0}, "ωB97M-V against r²SCAN+rVV10": {"on_each_member's_sign": {"agree": 2, "disagree": 0}, "on_each_pair's_order": {"agree": 1, "disagree": 0}, "mean_difference": 0.0, "mean_absolute_difference_as_percent_of_the_mean_size": 0.0, "mean_absolute_difference_in_changes_between_members_as_percent_of_their_mean_size": 0.0}, "RPBE against r²SCAN+rVV10": {"on_each_member's_sign": {"agree": 1, "disagree": 1}, "on_each_pair's_order": {"agree": 1, "disagree": 0}, "mean_difference": -0.23, "mean_absolute_difference_as_percent_of_the_mean_size": 67.3, "mean_absolute_difference_in_changes_between_members_as_percent_of_their_mean_size": 67.3}}}]}